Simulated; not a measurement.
{"formula": "Pb(PF6)F", "space_group": "P-1", "property": "electric field gradients and quadrupole couplings", "method": {"name": "r²SCAN+rVV10", "program": "dft", "known_error": "In our tests on 74 crystals, 83 quadrupole couplings of various elements lay typically 10% from the measured ones, and within 25% four times in five, though small ones can be far off."}, "notes": ["The gradients are for atoms at rest. Vzz is the tensor's principal value of largest size. A site's number counts its element's sites in the structure's order.", "Spin–orbit coupling is left out, which can move the gradients at and beside Pb. In our tests it moved some heavy elements' by next to nothing, and Bi's in Bi₂Se₃ by over half.", "We haven't compared a gradient at Pb with measurement, so the known error doesn't cover it.", "The remaining notes are on the crystal's structure and ground state.", "Without spin–orbit coupling, the gap in r²SCAN+rVV10 of a halide of Tl or Pb is typically about 10% too narrow.", "With spin–orbit coupling a gap in r²SCAN+rVV10 is usually too narrow, so it needn't be nearer the real one than the gap without."], "values": {"sites": {"Pb": {"Vzz_1e21_V_per_m2": 29.0, "asymmetry": 0.6}, "P": {"Vzz_1e21_V_per_m2": 0.28, "asymmetry": 0.31}, "F1": {"Vzz_1e21_V_per_m2": 19.3, "asymmetry": 0.11, "Vzz_axis": "towards a neighbouring P"}, "F2": {"Vzz_1e21_V_per_m2": 19.6, "asymmetry": 0.09, "Vzz_axis": "towards a neighbouring P"}, "F3": {"Vzz_1e21_V_per_m2": 19.0, "asymmetry": 0.14, "Vzz_axis": "towards a neighbouring P"}, "F4": {"Vzz_1e21_V_per_m2": -6.24, "asymmetry": 0.09, "Vzz_axis": "at 88° to its shortest bond (to Pb)"}, "F5": {"Vzz_1e21_V_per_m2": 19.9, "asymmetry": 0.04, "Vzz_axis": "towards a neighbouring P"}, "F6": {"Vzz_1e21_V_per_m2": 19.1, "asymmetry": 0.11, "Vzz_axis": "towards a neighbouring P"}, "F7": {"Vzz_1e21_V_per_m2": 20.1, "asymmetry": 0.05, "Vzz_axis": "towards a neighbouring P"}}}, "structure": {"cell": {"a": 4.55, "b": 7.054, "c": 7.226, "alpha": 106.16, "beta": 101.89, "gamma": 90.42}, "sites": [["Pb", "2i", 0.1759, 0.3414, 0.2883], ["P", "2i", 0.3528, 0.1889, 0.7877], ["F", "2i", 0.0894, 0.0689, 0.8365], ["F", "2i", 0.1409, 0.1843, 0.5762], ["F", "2i", 0.2151, 0.3955, 0.8883], ["F", "2i", 0.2806, 0.5828, 0.5868], ["F", "2i", 0.3844, 0.6891, 0.2596], ["F", "2i", 0.4375, 0.7994, 0.9989], ["F", "2i", 0.4844, 0.9843, 0.689]], "relaxed_in": "r²SCAN+rVV10", "starting_structure": "a guess, made by putting other elements into another crystal's structure, and relaxing or resizing it with learned potentials"}, "ground_state": {"method": "r²SCAN+rVV10", "program": "dft", "energy_above_hull_meV_per_atom": 0, "magnetic_order": "none"}, "notes_on_the_results": {"notes": ["By Löwdin's projections, F2's p orbital along the axis of Vzz holds 1.69 electrons, and the two across it 1.94 each on average; F5's p orbital along the axis of Vzz holds 1.69 electrons, and the two across it 1.95 each on average; F7's p orbital along the axis of Vzz holds 1.69 electrons, and the two across it 1.95 each on average. These counts move charge from anions to cations, so they compare only between sites with like neighbours, and to about 0.03 electron. In our tests such counts followed large changes of a gradient, but not always those of about 10%."]}, "run_times": {"this_property": ["r²SCAN+rVV10 single point with electric field gradients (18 atoms, 200 k-points): 15 s on 16 vCPUs (Intel Xeon).", "r²SCAN+rVV10 single point (18 atoms, 200 k-points): 42 s on 16 vCPUs (Intel Xeon).", "Together these used 15 vCPU-minutes."]}}